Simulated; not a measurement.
{"material": "amorphous Si₁₃Ga₈Se₅₀.₆Te₂₈.₄", "family": "chalcogenide glasses", "design": {"Ge": 0, "As": 0, "Sb": 0, "Si": 13, "Ga": 8, "chalcogens": {"Se": 64, "Te": 36}}, "nominal_atomic_percent": {"Si": 13, "Ga": 8, "Se": 50.56, "Te": 28.44}, "method": "One small cell of this glass, which a learned potential quenched from the melt. r²SCAN-D3 in the DFT code relaxed the atoms without spin, in a cell whose volume the potential had set, and HSE06 was run on the result. A gap lies between a cell's highest filled and lowest empty levels at Γ. The gap without tail states leaves about four orbitals per hundred atoms out of each band. The formation energy is from the elements' crystals, with no correction. The quench is many orders of magnitude faster than any real melt's, and the glass has no hydrogen or pores, so a deposited film may be denser or lighter. This composition may crystallise or unmix when it is really melted. In tests r²SCAN-D3 lowered the potential's resting cells by 20 to 75 meV/atom, so the potential's structures are approximate.", "check_against_measurements": "None of these values has been checked against measurements.", "atoms_in_the_cell": {"Ga": 6, "Se": 39, "Si": 10, "Te": 22}, "shows_crystalline_order": false, "formation_energy_ev_per_atom": -0.213, "r2scan_gap_ev": 0.613, "r2scan_gap_without_tail_states_ev": 1.354, "hse06_gap_ev": 0.967, "hse06_gap_without_tail_states_ev": 1.839, "relaxation": {"converged": true, "steps": 27, "energy_change_ev": -1.987, "largest_force_left_ev_per_angstrom": 0.054}, "structure_from_the_learned_potential": {"cubic_cell_side_angstrom": 13.589, "positions_angstrom": {"Ga": [[8.563, 9.824, 7.494], [12.613, 7.302, 8.739], [11.204, 12.189, 2.879], [10.776, 1.67, 1.315], [12.868, 4.454, 1.183], [5.376, 8.114, 7.973]], "Se": [[8.541, 0.789, 0.928], [3.225, 2.195, 4.131], [13.399, 1.38, 4.946], [9.919, 13.462, 4.474], [2.43, 9.236, 3.483], [4.697, 10.362, 8.642], [11.11, 3.542, 13.498], [3.939, 12.175, 5.433], [12.861, 10.992, 4.128], [2.147, 12.5, 2.233], [0.742, 5.023, 4.562], [10.874, 0.855, 8.18], [5.188, 8.559, 5.603], [12.99, 8.444, 10.865], [1.841, 4.101, 11.69], [1.699, 0.408, 12.395], [3.862, 4.17, 13.036], [12.3, 7.943, 3.192], [12.407, 13.433, 1.063], [10.055, 9.036, 5.719], [6.961, 6.209, 12.05], [7.647, 2.69, 9.003], [0.914, 2.725, 1.564], [9.512, 10.805, 1.915], [0.857, 1.657, 9.058], [0.476, 6.334, 0.274], [4.491, 13.251, 10.034], [0.475, 5.381, 8.609], [3.509, 7.458, 11.131], [0.03, 9.976, 0.496], [5.194, 0.288, 0.138], [7.365, 11.616, 6.427], [3.739, 10.786, 12.772], [5.749, 10.855, 2.475], [4.364, 7.581, 0.904], [13.017, 8.743, 6.844], [7.622, 8.007, 8.735], [8.154, 5.854, 4.868], [4.415, 2.026, 10.213]], "Si": [[4.737, 6.28, 12.654], [5.542, 11.626, 0.324], [5.315, 10.651, 6.461], [12.659, 7.951, 0.97], [2.215, 2.027, 10.83], [3.734, 13.001, 12.185], [3.629, 11.186, 3.374], [1.077, 2.896, 3.789], [9.157, 12.3, 0.246], [0.861, 10.619, 2.553]], "Te": [[7.483, 2.501, 6.478], [8.504, 4.127, 2.989], [10.216, 6.288, 8.19], [10.627, 7.815, 12.974], [11.048, 2.158, 4.066], [4.67, 6.004, 2.918], [4.079, 6.13, 9.011], [10.068, 10.746, 9.498], [8.225, 7.119, 0.588], [8.454, 8.222, 3.922], [1.712, 9.539, 7.689], [11.698, 12.062, 7.749], [10.224, 4.946, 10.545], [8.805, 0.505, 9.617], [0.897, 10.378, 10.182], [12.763, 3.63, 9.884], [11.249, 12.519, 12.416], [5.969, 3.897, 1.757], [7.501, 11.057, 12.388], [3.329, 2.751, 6.6], [11.925, 5.308, 3.594], [5.507, 4.424, 6.261]]}}, "structure_relaxed_by_dft": {"cubic_cell_side_angstrom": 13.589, "positions_angstrom": {"Ga": [[8.174, 10.015, 6.962], [12.21, 7.439, 8.777], [11.239, 11.887, 2.88], [10.676, 1.556, 1.824], [13.047, 4.326, 1.385], [5.126, 8.023, 7.961]], "Se": [[8.465, 0.654, 1.506], [3.506, 1.919, 4.02], [0.082, 1.107, 4.792], [10.181, 13.005, 4.784], [2.56, 9.162, 2.958], [4.096, 10.182, 8.633], [10.912, 3.567, 0.65], [3.3, 11.991, 5.302], [13.005, 10.723, 3.978], [2.029, 12.493, 1.957], [1.272, 4.813, 4.727], [11.352, 0.697, 8.748], [4.46, 8.397, 5.651], [12.544, 9.057, 10.688], [1.965, 3.99, 11.691], [1.6, 0.234, 11.627], [4.247, 4.01, 12.804], [12.434, 7.786, 3.369], [12.333, 13.462, 1.237], [9.728, 9.596, 5.18], [6.99, 6.421, 11.815], [8.463, 2.812, 9.466], [1.191, 2.71, 1.532], [9.652, 10.654, 1.637], [0.932, 2.257, 8.583], [0.447, 6.216, 0.286], [4.634, 13.187, 9.672], [0.521, 5.999, 8.856], [3.366, 7.326, 11.204], [13.472, 9.858, 0.354], [4.905, 0.472, 13.43], [6.637, 11.672, 6.27], [3.766, 10.848, 12.514], [5.683, 11.296, 2.365], [4.901, 7.333, 0.993], [12.493, 8.738, 6.798], [7.461, 8.142, 8.174], [8.044, 6.23, 5.17], [4.503, 1.979, 9.892]], "Si": [[4.826, 6.167, 12.489], [5.418, 11.861, 0.153], [4.687, 10.528, 6.416], [12.66, 7.806, 1.034], [2.252, 2.106, 10.428], [3.712, 13.011, 11.776], [3.512, 11.239, 3.15], [1.394, 2.714, 3.767], [9.14, 12.421, 0.297], [0.893, 10.535, 2.275]], "Te": [[8.118, 3.15, 6.945], [8.985, 4.668, 3.406], [9.923, 6.396, 9.298], [10.465, 7.8, 13.175], [11.139, 1.754, 4.534], [4.794, 5.474, 2.868], [4.292, 5.912, 9.23], [9.861, 10.69, 9.06], [7.63, 7.412, 0.602], [7.855, 8.452, 3.906], [1.403, 9.126, 7.434], [11.878, 11.927, 7.786], [10.743, 5.406, 11.679], [8.923, 0.267, 9.584], [0.58, 10.587, 9.651], [13.084, 3.957, 9.962], [11.151, 13.113, 12.521], [6.63, 3.789, 2.02], [7.466, 11.346, 12.364], [3.958, 1.884, 6.572], [12.449, 5.224, 3.905], [5.563, 4.098, 6.605]]}}, "run_times": ["a learned potential's quench at 0.5 K/ps in LAMMPS, 4 melts to a run, 4 runs (400 to 401 atoms): 8,144 to 8,285 s each on 4 vCPUs (AMD EPYC).", "a learned potential's quench of 6 small cells in LAMMPS (77 atoms): 256 s on 4 vCPUs (AMD EPYC).", "r²SCAN-D3 relaxation, 6 runs (77 atoms): 196 to 443 s each on 16 vCPUs (AMD EPYC).", "r²SCAN-D3 single point, 6 runs (77 atoms): 10 to 34 s each on 16 vCPUs (AMD EPYC, Intel Xeon).", "HSE06 single point, 6 runs (77 atoms): 30 to 48 s each on 16 vCPUs (AMD EPYC)."]}